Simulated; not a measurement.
{"series": "Wet etching by F⁻ with NH₄⁺, with 3 further water molecules: Ge(GeH₃)–GeH₃, with H or OH on the centre", "what_changes": "the number of OH groups on the centre", "about": "These values are gathered from the members' own records, and the series may have further members that aren't given here. A pair of members is compared in the methods that have both. The methods disagree on it if two put it in opposite orders, each by more than any stated margin, and it's otherwise too close to tell if one is within that margin. Signs are counted likewise. A percentage is null where the mean size is within the margin. Agreement between methods doesn't show that they're right.", "quantities": [{"quantity": "the free-energy barrier at 25 °C, in kJ/mol, as the largest rise from the separate reactants, their complex or an intermediate", "methods_and_checks": ["Each cluster is a free molecule, whose name gives the bond that breaks after a dash, or as atoms 1 and 2 of its SMILES, and one step's rate isn't a film's etch rate. The functionals' values are def2-TZVPD single points by PySCF 2.15.1, in SMD water unless another continuum is named, on B3LYP-D4's structures, which a learned potential proposed, and with B3LYP-D4's vibrations. Any CCSD(T) is Psi4 1.11's DLPNO, with MP2's correction to the basis limit and ωB97M-V's solvation. The separate reactants are the cluster alone, and the etchant with its waters, each at 1 mol/L but for water, which is pure. Every method's barrier is along the path whose top is the lowest found by ωB97M-V, though it may start from a minimum beside that path, and every method's highest free energy is on that same path, which needn't be the lowest by the other methods. These calculations missed their check against measurements. ωB97M-V's barriers are 13 kJ/mol (17%) off on average for molecules in water, and order 49 of 53 clearly different pairs rightly, but its differences are about as far off as the measured ones are large. Against films' etch rates it's 27 kJ/mol (30%) off for Si, Ge and their compounds, and 44 (54%) too low for metals' oxides. It orders only 24 of 35 clear pairs of films rightly, and wrongly makes nitride faster than silica in dilute HF, and Ge slower than Si in H₂O₂.", "The etchant's parts start together, and the cost of bringing them together from a dilute bath is left out."], "members": [{"member": "GeH₂(GeH₃)–GeH₃", "note": "Direct. Its zero leaves out the coming together of F⁻ and NH₄⁺ from a dilute bath, whose free energy is −6 kJ/mol by ωB97M-V at 1 mol/L, from three waters round each.", "ωB97M-V": 166.2, "PBE0-D3(BJ)": 167.2, "r²SCAN-D4": 159.6, "LC-ωPBE-D3(BJ)": 178.3, "ωB97M-V in C-PCM": 156.2}, {"member": "GeH(GeH₃)(OH)–GeH₃", "note": "Direct. Its zero leaves out the coming together of F⁻ and NH₄⁺ from a dilute bath, whose free energy is −6 kJ/mol by ωB97M-V at 1 mol/L, from three waters round each.", "ωB97M-V": 135.8, "PBE0-D3(BJ)": 138.2, "r²SCAN-D4": 127.4, "LC-ωPBE-D3(BJ)": 148.9, "ωB97M-V in C-PCM": 132.7}, {"member": "Ge(GeH₃)(OH)₂–GeH₃", "note": "Associative. Its zero leaves out the coming together of F⁻ and NH₄⁺ from a dilute bath, whose free energy is −6 kJ/mol by ωB97M-V at 1 mol/L, from three waters round each.", "ωB97M-V": 129.2, "PBE0-D3(BJ)": 120.5, "r²SCAN-D4": 114.7, "LC-ωPBE-D3(BJ)": 140.1, "ωB97M-V in C-PCM": 117.9}], "agreement": {"margin": 4.0, "all methods": {"on_each_member's_sign": {"agree": 3, "disagree": 0}, "on_each_pair's_order": {"agree": 3, "disagree": 0}}, "PBE0-D3(BJ) against ωB97M-V": {"on_each_member's_sign": {"agree": 3, "disagree": 0}, "on_each_pair's_order": {"agree": 3, "disagree": 0}, "mean_difference": -1.77, "mean_absolute_difference_as_percent_of_the_mean_size": 2.8, "mean_absolute_difference_in_changes_between_members_as_percent_of_their_mean_size": 30.0}, "r²SCAN-D4 against ωB97M-V": {"on_each_member's_sign": {"agree": 3, "disagree": 0}, "on_each_pair's_order": {"agree": 3, "disagree": 0}, "mean_difference": -9.83, "mean_absolute_difference_as_percent_of_the_mean_size": 6.8, "mean_absolute_difference_in_changes_between_members_as_percent_of_their_mean_size": 21.4}, "LC-ωPBE-D3(BJ) against ωB97M-V": {"on_each_member's_sign": {"agree": 3, "disagree": 0}, "on_each_pair's_order": {"agree": 3, "disagree": 0}, "mean_difference": 12.0, "mean_absolute_difference_as_percent_of_the_mean_size": 8.4, "mean_absolute_difference_in_changes_between_members_as_percent_of_their_mean_size": 5.9}, "ωB97M-V in C-PCM against ωB97M-V": {"on_each_member's_sign": {"agree": 3, "disagree": 0}, "on_each_pair's_order": {"agree": 3, "disagree": 0}, "mean_difference": -8.13, "mean_absolute_difference_as_percent_of_the_mean_size": 5.7, "mean_absolute_difference_in_changes_between_members_as_percent_of_their_mean_size": 22.2}}}, {"quantity": "the path's highest free energy above the separate reactants at 25 °C, in kJ/mol", "methods_and_checks": ["Each cluster is a free molecule, whose name gives the bond that breaks after a dash, or as atoms 1 and 2 of its SMILES, and one step's rate isn't a film's etch rate. The functionals' values are def2-TZVPD single points by PySCF 2.15.1, in SMD water unless another continuum is named, on B3LYP-D4's structures, which a learned potential proposed, and with B3LYP-D4's vibrations. Any CCSD(T) is Psi4 1.11's DLPNO, with MP2's correction to the basis limit and ωB97M-V's solvation. The separate reactants are the cluster alone, and the etchant with its waters, each at 1 mol/L but for water, which is pure. Every method's barrier is along the path whose top is the lowest found by ωB97M-V, though it may start from a minimum beside that path, and every method's highest free energy is on that same path, which needn't be the lowest by the other methods. These calculations missed their check against measurements. ωB97M-V's barriers are 13 kJ/mol (17%) off on average for molecules in water, and order 49 of 53 clearly different pairs rightly, but its differences are about as far off as the measured ones are large. Against films' etch rates it's 27 kJ/mol (30%) off for Si, Ge and their compounds, and 44 (54%) too low for metals' oxides. It orders only 24 of 35 clear pairs of films rightly, and wrongly makes nitride faster than silica in dilute HF, and Ge slower than Si in H₂O₂.", "The etchant's parts start together, and the cost of bringing them together from a dilute bath is left out."], "members": [{"member": "GeH₂(GeH₃)–GeH₃", "ωB97M-V": 166.2, "PBE0-D3(BJ)": 167.2, "r²SCAN-D4": 159.6, "LC-ωPBE-D3(BJ)": 178.3, "ωB97M-V in C-PCM": 156.2}, {"member": "GeH(GeH₃)(OH)–GeH₃", "ωB97M-V": 135.8, "PBE0-D3(BJ)": 138.2, "r²SCAN-D4": 127.4, "LC-ωPBE-D3(BJ)": 148.9, "ωB97M-V in C-PCM": 132.7}, {"member": "Ge(GeH₃)(OH)₂–GeH₃", "ωB97M-V": 129.2, "PBE0-D3(BJ)": 120.5, "r²SCAN-D4": 114.7, "LC-ωPBE-D3(BJ)": 140.1, "ωB97M-V in C-PCM": 117.9}], "agreement": {"margin": 4.0, "all methods": {"on_each_member's_sign": {"agree": 3, "disagree": 0}, "on_each_pair's_order": {"agree": 3, "disagree": 0}}, "PBE0-D3(BJ) against ωB97M-V": {"on_each_member's_sign": {"agree": 3, "disagree": 0}, "on_each_pair's_order": {"agree": 3, "disagree": 0}, "mean_difference": -1.77, "mean_absolute_difference_as_percent_of_the_mean_size": 2.8, "mean_absolute_difference_in_changes_between_members_as_percent_of_their_mean_size": 30.0}, "r²SCAN-D4 against ωB97M-V": {"on_each_member's_sign": {"agree": 3, "disagree": 0}, "on_each_pair's_order": {"agree": 3, "disagree": 0}, "mean_difference": -9.83, "mean_absolute_difference_as_percent_of_the_mean_size": 6.8, "mean_absolute_difference_in_changes_between_members_as_percent_of_their_mean_size": 21.4}, "LC-ωPBE-D3(BJ) against ωB97M-V": {"on_each_member's_sign": {"agree": 3, "disagree": 0}, "on_each_pair's_order": {"agree": 3, "disagree": 0}, "mean_difference": 12.0, "mean_absolute_difference_as_percent_of_the_mean_size": 8.4, "mean_absolute_difference_in_changes_between_members_as_percent_of_their_mean_size": 5.9}, "ωB97M-V in C-PCM against ωB97M-V": {"on_each_member's_sign": {"agree": 3, "disagree": 0}, "on_each_pair's_order": {"agree": 3, "disagree": 0}, "mean_difference": -8.13, "mean_absolute_difference_as_percent_of_the_mean_size": 5.7, "mean_absolute_difference_in_changes_between_members_as_percent_of_their_mean_size": 22.2}}}]}